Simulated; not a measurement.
{"material": "I4/mmm TiAl₃(112) on R-3m Sr₂NI(10-14)", "family": "metals on semiconductors and insulators", "design": {"substrate": "Sr2NI", "film": "TiAl3", "fit": 1}, "method": "One abrupt interface between two stoichiometric slabs in vacuum, at 0 K, with the film strained to the substrate. Indices are on the axes of each space group's standard setting. Each crystal was relaxed beforehand in r²SCAN+rVV10 in VASP. The learned potential PET-MAD ranked its faces and endings, and with D3 chose the arrangement, and but for magnetic metals and some other magnets set the film's thinning and inner displacements and each slab's far face, which DFT holds as they are. r²SCAN+rVV10 in our DFT code (PAW, 480 eV, dipole correction) relaxed up to 6 Å on each side of the interface, and the same atoms of each slab alone, for up to three pairs of endings. The values are those of the pair with the highest work of separation less the cost of its two cuts, which is the potential's less what the bare slabs gain in DFT. Band edges are those of the unstrained bulk crystals in HSE06, plus any spin–orbit shift from r²SCAN in VASP, lined up by the atoms' potentials in each slab's middle, and followed to the interface along any field there.", "check_against_measurements": {"summary": "The barriers were compared with published measurements on 249 pairs, whatever face was measured and with a pair's two barriers related by its measured gap, and were 0.45 eV off for electrons and 0.53 for holes (root mean square), with the largest misses on wide gaps. Their differences between two substrates under one metal beat predicting none, though for electrons only narrowly without the gaps of over 5 eV, but those between two metals on one substrate didn't: they were 0.44 eV off against 0.38, though 70% of those measured at 0.2 eV or more had the right sign. The works were compared with those of 62 pairs, mostly from liquid drops on ceramics or glass and then raised by 28% (the median by which the solid metals' calculated surface energies exceed their liquids' measured surface tensions), and were 0.76 J/m² too high on average, most of all on nitrides, SiC and diamond, and their differences were worse than predicting none (1.04 against 0.54 J/m²). The dipole is unchecked. Where two metals' barriers were calculated to differ by 0.65 eV or more, the measured difference was typically a third of that, so a ranking of metals is the calculation's, and may not hold in real contacts. The 25 electron barriers that were calculated at 0.6 eV or less, with 1.5 eV or more for holes, were 0.5 eV too low on average. About a fifth of the library was added after this comparison: most of its magnets, ordered alloys and semimetals, every crystal of over 24 atoms, and those with Pr, Nd or a noble gas. Eleven electron barriers with those metals, seven of them Cr's, were then 0.77 eV off, or 0.43 without Cr on BN, which was 2.2 eV too low. Three more were stopped unfinished.", "properties": {"electron barrier": {"bar": "missed, with an error in a change of substrate of 0.63 eV, against a bar of 0.40 and 1.31 for predicting no change", "least_change_taken_as_resolved": "0.65 eV"}, "hole barrier": {"bar": "missed, with an error in a change of substrate of 0.80 eV, against a bar of 0.40 and 1.71 for predicting no change", "least_change_taken_as_resolved": "0.8 eV"}}, "failed": {"a barrier's change between two metals on one substrate": "an error of 0.44 eV, against a bar of 0.40 and 0.38 for predicting no change", "work of separation": "an error in a change of 1.04 J/m², against a bar of 0.45 and 0.54 for predicting no change"}}, "known_limit": "Against measurements of liquid metals on crystals with a gap, this method's works of separation did worse than predicting no change. They are those of ideal, clean faces, and can be many times the measured ones, above all on diamond, SiC and nitrides. Our DFT code often warns that a k-mesh, which is shifted off Γ, lacks the crystal's symmetry. For 107 bulk crystals with that warning, the HSE06 gaps were within 0.1 eV of VASP's. Its effect on the slabs is untested.", "warnings": ["Nothing tests how far the two crystals would react in time, or whether this interface could be grown. Other faces, endings or oxygen contents can give very different values."], "caution": "Some of these results are doubtful; see the notes after them.", "substrate": {"formula": "Sr2NI", "space_group": "R-3m", "lattice_lengths_A": [4.003, 4.003, 23.135], "face": "(10-14)", "cells_in_the_ending": 1, "outer_planes_before_relaxing": "Sr, NI at 0.3 Å, Sr at 0.6 Å, Sr at 3.0 Å", "on_the_relaxed_bare_face": "each element's outermost atom lies at a depth of 0.0 Å for I, 0.2 Å for Sr and 0.7 Å for N", "hse06_gap_eV": 2.8, "r2scan_rvv10_gap_without_spin_orbit_coupling_eV": 2.2, "spin_orbit_coupling_included": true, "bare_ionisation_energy_eV": 4.11, "bare_electron_affinity_eV": 1.31}, "film": {"formula": "TiAl3", "space_group": "I4/mmm", "lattice_lengths_A": [3.816, 3.816, 8.548], "face": "(112)", "cells_in_the_ending": 1, "outer_planes_before_relaxing": "TiAl₃, TiAl₃ at 2.3 Å", "on_the_relaxed_bare_face": "each element's outermost atom lies at a depth of 0.0 Å for Al and 0.2 Å for Ti", "note": "The lattice lengths are the unstrained crystal's, and the bare levels the strained film's.", "bare_work_function_eV": 4.25}, "fit": "4 cells of TiAl₃(112) on 3 of Sr₂NI(10-14), with [11-1] along [3-2-1-1], in 108.0 Å² and 180 atoms; the film is strained by +1.7% and −2.6% in the plane and +0.4% along its normal", "values": {"electron_barrier_eV": 1.07, "hole_barrier_eV": 1.73, "work_of_separation_J_per_m2": 0.88, "shortest_distance_across_A": 1.85, "interface_dipole_eV": 1.88}, "standard_errors": {}, "definitions": {"electron_barrier_eV": "The substrate's conduction edge less the Fermi level.", "hole_barrier_eV": "The Fermi level less the substrate's valence edge.", "work_of_separation_J_per_m2": "The energy to part the interface into two relaxed slabs, with the film still strained.", "shortest_distance_across_A": "The shortest distance between an atom of the substrate and one of the film.", "interface_dipole_eV": "How far joining raises the film's levels against the substrate's, from where a common vacuum level puts them."}, "search": ["the learned potential PET-MAD, with D3's dispersion, relaxed 32 placings, and has a work of separation of 0.92 J/m² for this one", "Sr₂NI ends, before relaxing and in one cell of its face, in Sr, NI at 0.3 Å, Sr at 0.6 Å, Sr at 3.0 Å", "TiAl₃ ends, before relaxing and in one cell of its face, in TiAl₃, TiAl₃ at 2.3 Å"], "other_endings": [], "bonding": "shortest distance across 1.85 Å (Ti–N, the film's atom first); contacts within 1.17 times their covalent radii and 0.7 Å of both atoms' shortest: Ti–N 0.9 per nm² at 1.85 Å, Al–N 0.9 per nm² at 1.91 Å, Al–Sr 7.4 per nm² at 3.11–3.56 Å, Ti–Sr 1.9 per nm² at 3.19–3.77 Å", "structure": {"cell_A": [[4.003, 8.991, 0.0], [-12.008, 0.0, 0.0], [0.0, 0.0, 46.08]], "symbols": "Sr N I Sr Sr N I Sr Sr N I Sr Sr N I Sr Sr N I Sr Sr N I Sr Sr N I Sr Sr N I Sr Sr N I Sr Sr N I Sr Sr N I Sr Sr N I Sr Sr N I Sr Sr N I Sr Sr N I Sr Sr N I Sr Sr N I Sr Sr N I Sr Sr N I Sr Sr N I Sr Sr N I Sr Ti Al Al Al Ti Al Al Al Ti Al Al Al Ti Al Al Al Ti Al Al Al Ti Al Al Al Ti Al Al Al Ti Al Al Al Ti Al Al Al Ti Al Al Al Ti Al Al Al Ti Al Al Al Ti Al Al Al Ti Al Al Al Ti Al Al Al Ti Al Al Al Ti Al Al Al Ti Al Al Al Ti Al Al Al Ti Al Al Al Ti Al Al Al Ti Al Al Al Ti Al Al Al Ti Al Al Al", "substrate_atoms": 84, "positions_from_the_learned_potential_A": [[-6.0, 5.63, 6.8], [-4.01, 7.15, 7.26], [-4.01, 2.68, 6.63], [-2.0, 8.93, 7.33], [-8.01, 7.33, 9.73], [-6.01, 0.1, 9.96], [-6.0, 4.5, 9.92], [-4.0, 1.79, 10.21], [-6.0, 0.14, 12.6], [-4.0, 1.86, 12.91], [-4.0, 6.36, 12.91], [-6.0, 3.58, 13.23], [-8.01, 1.92, 15.57], [-6.0, 3.64, 15.89], [-6.0, 8.14, 15.89], [-4.0, 5.37, 16.2], [-6.0, 3.71, 18.55], [-4.0, 5.43, 18.86], [-4.0, 0.93, 18.86], [-6.0, 7.15, 19.18], [-8.01, 5.5, 21.53], [-5.95, 7.22, 21.82], [-6.02, 2.64, 21.88], [-4.03, 8.86, 22.06], [-6.16, 7.28, 24.58], [-4.17, 8.79, 25.36], [-7.91, 4.49, 24.91], [-6.01, 1.74, 25.11], [-2.0, 5.63, 6.8], [-0.0, 7.15, 7.26], [-0.0, 2.68, 6.63], [2.0, 8.93, 7.33], [-4.01, 7.33, 9.73], [-2.0, 0.1, 9.96], [-2.0, 4.5, 9.92], [0.0, 1.79, 10.21], [-2.0, 0.14, 12.6], [-0.0, 1.86, 12.91], [-0.0, 6.36, 12.91], [-2.0, 3.58, 13.23], [-4.0, 1.92, 15.57], [-2.0, 3.64, 15.89], [-2.0, 8.14, 15.89], [-0.0, 5.37, 16.2], [-2.0, 3.71, 18.55], [0.0, 5.43, 18.86], [-0.0, 0.93, 18.86], [-2.0, 7.15, 19.18], [-4.0, 5.49, 21.52], [-2.04, 7.3, 21.9], [-1.99, 2.75, 21.79], [0.0, 8.9, 22.2], [-2.03, 7.23, 24.74], [-4.0, 0.09, 24.89], [-3.98, 4.56, 24.68], [-1.87, 1.85, 24.96], [2.0, 5.63, 6.8], [-8.01, 7.15, 7.26], [-8.01, 2.68, 6.63], [-6.01, 8.93, 7.33], [-0.0, 7.33, 9.73], [-10.01, 0.1, 9.96], [2.0, 4.5, 9.92], [-8.0, 1.79, 10.21], [-10.01, 0.14, 12.6], [-8.01, 1.86, 12.91], [-8.01, 6.36, 12.91], [-10.01, 3.58, 13.23], [0.0, 1.92, 15.57], [-10.01, 3.64, 15.89], [2.0, 8.14, 15.89], [-8.01, 5.37, 16.2], [-10.01, 3.71, 18.55], [-8.01, 5.43, 18.86], [-8.01, 0.93, 18.86], [2.0, 7.15, 19.18], [0.02, 5.52, 21.55], [1.98, 7.21, 21.8], [-9.97, 2.75, 21.88], [-8.0, 8.95, 21.98], [2.16, 7.41, 24.58], [-0.01, 0.2, 24.37], [0.15, 4.83, 24.86], [-10.25, 1.74, 25.09], [-5.17, 0.29, 39.35], [-7.61, 1.55, 39.45], [-5.36, 3.14, 39.39], [-2.92, 2.05, 39.39], [-8.23, 0.13, 37.12], [-1.73, 7.98, 37.08], [-3.47, 0.69, 37.11], [-5.99, 1.81, 37.11], [-4.31, 2.19, 34.82], [-6.81, 3.32, 34.82], [-6.55, 0.51, 34.82], [-0.06, 8.38, 34.82], [-7.38, 2.04, 32.53], [-4.88, 0.92, 32.53], [-0.62, 7.09, 32.53], [-3.13, 8.22, 32.53], [-1.45, 8.6, 30.27], [-7.98, 0.69, 30.22], [-5.71, 2.44, 30.27], [-3.22, 1.28, 30.24], [-6.52, 3.96, 27.99], [-4.02, 2.65, 27.88], [0.19, 8.89, 26.78], [-6.23, 1.11, 28.12], [-8.17, 7.03, 39.35], [1.4, 8.29, 39.45], [-0.35, 0.89, 39.39], [-5.92, 8.79, 39.39], [0.78, 6.88, 37.12], [-8.74, 5.74, 37.08], [-6.47, 7.43, 37.11], [3.02, 8.56, 37.11], [-7.31, 8.94, 34.82], [-1.81, 1.07, 34.82], [2.46, 7.25, 34.82], [-7.06, 6.13, 34.82], [1.63, 8.78, 32.53], [-7.88, 7.66, 32.53], [-7.62, 4.84, 32.53], [1.87, 5.97, 32.53], [-8.44, 6.36, 30.22], [1.05, 7.49, 30.22], [-0.71, 0.15, 30.25], [-6.22, 8.04, 30.25], [-1.5, 1.67, 28.14], [-11.06, 0.41, 27.96], [-6.75, 6.72, 27.97], [2.6, 7.87, 27.94], [-3.16, 4.79, 39.35], [-5.61, 6.04, 39.45], [-3.36, 7.64, 39.39], [-0.92, 6.54, 39.39], [-6.23, 4.63, 37.12], [-3.74, 3.49, 37.08], [-1.47, 5.18, 37.11], [-3.99, 6.31, 37.11], [-2.31, 6.69, 34.82], [-4.81, 7.82, 34.82], [-4.55, 5.0, 34.82], [-2.06, 3.88, 34.82], [-5.38, 6.53, 32.53], [-2.88, 5.41, 32.53], [-2.62, 2.6, 32.53], [-5.13, 3.73, 32.53], [-3.46, 4.11, 30.2], [-5.94, 5.25, 30.25], [-3.67, 6.91, 30.24], [-1.19, 5.8, 30.22], [-4.36, 8.57, 27.19], [-1.99, 7.21, 27.96], [-1.75, 4.39, 27.99], [-4.3, 5.66, 27.93], [-10.17, 2.54, 39.35], [-0.6, 3.79, 39.45], [1.65, 5.39, 39.39], [-7.92, 4.29, 39.39], [-1.23, 2.38, 37.12], [-10.74, 1.24, 37.08], [-8.48, 2.94, 37.11], [1.02, 4.06, 37.11], [-9.31, 4.44, 34.82], [0.19, 5.57, 34.82], [0.45, 2.75, 34.82], [-9.07, 1.64, 34.82], [-0.38, 4.28, 32.53], [-9.88, 3.16, 32.53], [-9.62, 0.35, 32.53], [-0.13, 1.48, 32.53], [-10.47, 1.85, 30.28], [-0.95, 2.99, 30.32], [1.3, 4.67, 30.24], [-8.2, 3.53, 30.26], [0.48, 6.15, 27.88], [-9.13, 4.93, 27.97], [-8.76, 2.21, 28.05], [0.68, 3.28, 28.04]], "relaxed_positions_A": [[-6.0, 5.63, 6.8], [-4.01, 7.15, 7.26], [-4.01, 2.68, 6.63], [-2.0, 8.93, 7.33], [-8.01, 7.33, 9.73], [-6.01, 0.1, 9.96], [-6.0, 4.5, 9.92], [-4.0, 1.79, 10.21], [-6.0, 0.14, 12.6], [-4.0, 1.86, 12.91], [-4.0, 6.36, 12.91], [-6.0, 3.58, 13.23], [-8.01, 1.92, 15.57], [-6.0, 3.64, 15.89], [-6.0, 8.14, 15.89], [-4.0, 5.37, 16.2], [-6.0, 3.71, 18.55], [-4.0, 5.43, 18.86], [-4.0, 0.93, 18.86], [-6.0, 7.15, 19.18], [-8.01, 5.49, 21.51], [-5.95, 7.19, 21.79], [-6.02, 2.64, 21.86], [-4.04, 8.85, 22.1], [-6.18, 7.27, 24.54], [-4.17, 8.82, 25.24], [-7.94, 4.49, 24.83], [-5.98, 1.74, 25.1], [-2.0, 5.63, 6.8], [-0.0, 7.15, 7.26], [-0.0, 2.68, 6.63], [2.0, 8.93, 7.33], [-4.01, 7.33, 9.73], [-2.0, 0.1, 9.96], [-2.0, 4.5, 9.92], [0.0, 1.79, 10.21], [-2.0, 0.14, 12.6], [0.0, 1.86, 12.91], [0.0, 6.36, 12.91], [-2.0, 3.58, 13.23], [-4.0, 1.92, 15.57], [-2.0, 3.64, 15.89], [-2.0, 8.14, 15.89], [0.0, 5.37, 16.2], [-2.0, 3.71, 18.55], [0.0, 5.43, 18.86], [0.0, 0.93, 18.86], [-2.0, 7.15, 19.18], [-4.0, 5.47, 21.53], [-2.04, 7.28, 21.89], [-1.99, 2.72, 21.81], [0.0, 8.89, 22.19], [-2.01, 7.2, 24.7], [-4.0, 0.06, 24.88], [-3.97, 4.53, 24.72], [-1.84, 1.79, 25.02], [2.0, 5.63, 6.8], [-8.01, 7.15, 7.26], [-8.01, 2.68, 6.63], [-6.01, 8.93, 7.33], [-0.0, 7.33, 9.73], [-10.01, 0.1, 9.96], [2.0, 4.5, 9.92], [-8.0, 1.79, 10.21], [-10.01, 0.14, 12.6], [-8.01, 1.86, 12.91], [-8.01, 6.36, 12.91], [-10.01, 3.58, 13.23], [0.0, 1.92, 15.57], [-10.01, 3.64, 15.89], [2.0, 8.14, 15.89], [-8.01, 5.37, 16.2], [-10.01, 3.71, 18.55], [-8.01, 5.43, 18.86], [-8.01, 0.93, 18.86], [2.0, 7.15, 19.18], [0.01, 5.5, 21.53], [1.97, 7.19, 21.79], [-9.98, 2.72, 21.85], [-8.01, 8.94, 21.97], [2.15, 7.35, 24.53], [0.01, 0.13, 24.35], [0.11, 4.75, 24.77], [-10.24, 1.73, 25.07], [-5.16, 0.32, 39.42], [-7.6, 1.57, 39.53], [-5.35, 3.17, 39.46], [-2.91, 2.07, 39.46], [-8.22, 0.16, 37.19], [-1.73, 8.01, 37.15], [-3.47, 0.71, 37.19], [-5.98, 1.84, 37.19], [-4.3, 2.22, 34.9], [-6.81, 3.35, 34.89], [-6.55, 0.53, 34.9], [-0.06, 8.41, 34.9], [-7.38, 2.06, 32.61], [-4.88, 0.94, 32.6], [-0.61, 7.12, 32.6], [-3.13, 8.25, 32.6], [-1.42, 8.63, 30.31], [-7.97, 0.71, 30.27], [-5.71, 2.45, 30.32], [-3.21, 1.33, 30.32], [-6.53, 3.99, 28.08], [-4.06, 2.63, 27.94], [0.18, 8.8, 26.77], [-6.28, 1.12, 28.14], [-8.16, 7.06, 39.42], [1.4, 8.32, 39.53], [-0.35, 0.92, 39.46], [-5.92, 8.82, 39.46], [0.78, 6.9, 37.19], [-8.73, 5.76, 37.15], [-6.47, 7.46, 37.19], [3.02, 8.59, 37.19], [-7.31, 8.96, 34.9], [-1.8, 1.1, 34.89], [2.46, 7.28, 34.9], [-7.06, 6.16, 34.9], [1.63, 8.81, 32.61], [-7.88, 7.69, 32.6], [-7.62, 4.87, 32.6], [1.88, 6.0, 32.6], [-8.43, 6.38, 30.26], [1.08, 7.53, 30.28], [-0.69, 0.19, 30.31], [-6.21, 8.08, 30.31], [-1.54, 1.67, 28.2], [-11.08, 0.45, 27.97], [-6.74, 6.74, 28.01], [2.61, 7.9, 27.95], [-3.16, 4.81, 39.42], [-5.6, 6.07, 39.53], [-3.35, 7.66, 39.46], [-0.91, 6.57, 39.46], [-6.22, 4.66, 37.19], [-3.73, 3.52, 37.15], [-1.47, 5.21, 37.19], [-3.98, 6.34, 37.19], [-2.3, 6.72, 34.9], [-4.81, 7.84, 34.89], [-4.54, 5.03, 34.9], [-2.06, 3.91, 34.9], [-5.37, 6.56, 32.61], [-2.87, 5.44, 32.6], [-2.61, 2.62, 32.6], [-5.13, 3.75, 32.6], [-3.46, 4.15, 30.23], [-5.94, 5.28, 30.32], [-3.65, 6.94, 30.32], [-1.18, 5.83, 30.28], [-4.35, 8.62, 27.07], [-2.01, 7.25, 27.97], [-1.74, 4.43, 28.05], [-4.31, 5.69, 28.0], [-10.16, 2.57, 39.42], [-0.6, 3.82, 39.53], [1.65, 5.42, 39.46], [-7.92, 4.32, 39.46], [-1.22, 2.41, 37.19], [-10.74, 1.27, 37.15], [-8.47, 2.96, 37.19], [1.02, 4.09, 37.19], [-9.31, 4.47, 34.9], [0.2, 5.6, 34.89], [0.46, 2.78, 34.9], [-9.06, 1.66, 34.9], [-0.37, 4.31, 32.61], [-9.88, 3.19, 32.6], [-9.62, 0.38, 32.6], [-0.12, 1.51, 32.6], [-10.47, 1.88, 30.33], [-0.95, 3.02, 30.36], [1.31, 4.69, 30.3], [-8.19, 3.55, 30.32], [0.47, 6.2, 28.0], [-9.12, 4.96, 27.97], [-8.77, 2.25, 28.09], [0.66, 3.31, 28.06]], "largest_force_eV_per_A": 0.041}, "notes_on_the_results": {"warnings": ["The joined cell has rearranged, moving an atom of Al in TiAl₃ by 1.3 Å, and another search could end elsewhere."]}, "run_times": ["structure search with the learned potential PET-MAD and D3 (180 atoms): 255 s on 16 vCPUs (AMD EPYC).", "r²SCAN+rVV10 potentials and edges of a bulk crystal in our DFT code (4 atoms): 5 s on 16 vCPUs (AMD EPYC).", "HSE06 band edges of a bulk crystal in our DFT code (4 atoms): 7 s on 16 vCPUs (AMD EPYC).", "r²SCAN+rVV10 relaxation of a slab in our DFT code, 3 runs (84 to 180 atoms): 95 to 538 s each on 16 vCPUs (Intel Xeon).", "r²SCAN+rVV10 single point of a slab in our DFT code (180 atoms): 328 s on 60 vCPUs (Intel Xeon).", "r²SCAN+rVV10 single point of a slab in our DFT code, 2 runs (84 to 96 atoms): 55 to 209 s each on 16 vCPUs (Intel Xeon)."]}